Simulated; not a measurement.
{"series": "Pairs of an interstitial H with a defect on a site of N in orthorhombic Si2N2O, at the charge 0", "what_changes": "the partner", "about": "These values are gathered from the members' own records, and the series may have further members that aren't given here. A pair of members is compared in the methods that have both. The methods disagree on it if two put it in opposite orders, each by more than any stated margin, and it's otherwise too close to tell if one is within that margin. Signs are counted likewise. A percentage is null where the mean size is within the margin. Agreement between methods doesn't show that they're right.", "quantities": [{"quantity": "the relaxation volume, in Å³", "methods_and_checks": ["Plane-wave PAW DFT, from supercells' stresses, with each method on its own lattice. Against measurements, and as a share of their mean size, HSE06 missed the volumes of 12 dopants in Si, Ge, GaAs and diamond by 20% on average, the pressure shifts of 16 levels in Si, Ge, GaAs and InP by 19%, and the traceless dipoles of 6 defects in Si and diamond by 26%, with every clear sign right. Most of those levels' shifts are largely the band's own. No other host was checked, and so no oxide or nitride."], "members": [{"member": "C on a site of N", "HSE06": 2.6, "DD-r²SCAN": 2.5, "r²SCAN": 2.5}, {"member": "O on a site of N", "HSE06": 4.0, "DD-r²SCAN": 4.1, "r²SCAN": 4.7}], "agreement": {"margin": 0.7, "all methods": {"on_each_member's_sign": {"agree": 2, "disagree": 0}, "on_each_pair's_order": {"agree": 1, "disagree": 0}}, "DD-r²SCAN against HSE06": {"on_each_member's_sign": {"agree": 2, "disagree": 0}, "on_each_pair's_order": {"agree": 1, "disagree": 0}, "mean_difference": 0.0, "mean_absolute_difference_as_percent_of_the_mean_size": 3.0, "mean_absolute_difference_in_changes_between_members_as_percent_of_their_mean_size": 14.3}, "r²SCAN against HSE06": {"on_each_member's_sign": {"agree": 2, "disagree": 0}, "on_each_pair's_order": {"agree": 1, "disagree": 0}, "mean_difference": 0.3, "mean_absolute_difference_as_percent_of_the_mean_size": 12.1, "mean_absolute_difference_in_changes_between_members_as_percent_of_their_mean_size": 57.1}}}]}